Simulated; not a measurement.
{"material": "R3m MoS₂(0001) on R3m InSe(0001)", "family": "junctions of semiconductors and insulators", "design": {"substrate": "InSe R3m", "film": "MoS2 R3m", "fit": 1}, "method": "One abrupt interface between two stoichiometric slabs in vacuum, at 0 K, with the film strained to the substrate. Indices are on the axes of each space group's standard setting. Each crystal was relaxed beforehand in r²SCAN+rVV10 in VASP. The learned potential PET-MAD ranked its faces and endings, and with D3 chose the arrangement, and but for magnetic metals and some other magnets set the film's thinning and inner displacements and each slab's far face, which DFT holds as they are. r²SCAN+rVV10 in our DFT code (PAW, 480 eV, dipole correction) relaxed up to 6 Å on each side of the interface, and the same atoms of each slab alone, for up to three pairs of endings. The values are those of the pair with the highest work of separation less the cost of its two cuts, which is the potential's less what the bare slabs gain in DFT. Band edges are those of the unstrained bulk crystals in HSE06, plus any spin–orbit shift from r²SCAN in VASP, lined up by the atoms' potentials in each slab's middle, and followed to the interface along any field there.", "check_against_measurements": {"summary": "The valence offsets were compared with published measurements on 103 pairs, whatever face was measured, and the conduction offsets on 40, many of them derived from measured gaps. They were 0.91 and 0.93 eV off (root mean square). Half of the valence offsets were within 0.38 eV, but 19 missed by over 1 eV, and the worst by 3.9 eV. Sorted afterwards, those with a face that is said to be made neutral by a partly filled plane, or with a warning of a field, did no better than predicting no change, and those with a gap of over 6 eV were about 1.2 eV off. The work and the dipole are unchecked. About a fifth of the library was added after this comparison: most of its magnets, ordered alloys and semimetals, every crystal of over 24 atoms, and those with Pr, Nd or a noble gas.", "properties": {"valence offset": {"bar": "missed, with a mean error in a change of 0.92 eV, against a bar of 0.35 and 1.76 for predicting no change", "least_change_taken_as_resolved": "0.95 eV"}, "conduction offset": {"bar": "missed, with a mean error in a change of 0.70 eV, against a bar of 0.35 and 1.42 for predicting no change", "least_change_taken_as_resolved": "0.95 eV"}}}, "known_limit": "Our DFT code often warns that a k-mesh, which is shifted off Γ, lacks the crystal's symmetry. For 107 bulk crystals with that warning, the HSE06 gaps were within 0.1 eV of VASP's. Its effect on the slabs is untested.", "warnings": ["Nothing tests how far the two crystals would react in time, or whether this interface could be grown. Other faces, endings or oxygen contents can give very different values."], "substrate": {"formula": "InSe", "space_group": "R3m", "lattice_lengths_A": [4.022, 4.022, 25.297], "face": "(0001)", "cells_in_the_ending": 1, "outer_planes_before_relaxing": "Se, In at 1.3 Å", "on_the_relaxed_bare_face": "each element's outermost atom lies at a depth of 0.0 Å for Se and 1.3 Å for In", "hse06_gap_eV": 1.12, "r2scan_rvv10_gap_without_spin_orbit_coupling_eV": 0.8, "spin_orbit_coupling_included": true, "bare_ionisation_energy_eV": 5.68, "bare_electron_affinity_eV": 4.55}, "film": {"formula": "MoS2", "space_group": "R3m", "lattice_lengths_A": [3.178, 3.178, 18.608], "face": "(0001)", "cells_in_the_ending": 1, "outer_planes_before_relaxing": "S, Mo at 1.6 Å", "on_the_relaxed_bare_face": "each element's outermost atom lies at a depth of 0.0 Å for S and 1.6 Å for Mo", "note": "The lattice lengths are the unstrained crystal's, and the bare levels the strained film's.", "hse06_gap_eV": 1.41, "r2scan_rvv10_gap_without_spin_orbit_coupling_eV": 1.02, "spin_orbit_coupling_included": true, "bare_ionisation_energy_eV": 5.51, "bare_electron_affinity_eV": 4.1}, "fit": "7 cells of MoS₂(0001) on 4 of InSe(0001), with [1-540] along [1-210], in 56.0 Å² and 132 atoms; the film is strained by −4.3% and −4.3% in the plane and +2.4% along its normal", "values": {"valence_offset_eV": 0.18, "conduction_offset_eV": 0.46, "work_of_separation_J_per_m2": 0.27, "shortest_distance_across_A": 3.4, "interface_dipole_eV": 0.01, "alignment": "staggered (type II), with the lower conduction edge in InSe and the higher valence edge in MoS₂"}, "standard_errors": {}, "definitions": {"valence_offset_eV": "The film's valence edge less the substrate's.", "conduction_offset_eV": "The film's conduction edge less the substrate's.", "work_of_separation_J_per_m2": "The energy to part the interface into two relaxed slabs, with the film still strained.", "shortest_distance_across_A": "The shortest distance between an atom of the substrate and one of the film.", "interface_dipole_eV": "How far joining raises the film's levels against the substrate's, from where a common vacuum level puts them."}, "search": ["the learned potential PET-MAD, with D3's dispersion, relaxed 32 placings, and has a work of separation of 0.33 J/m² for this one", "InSe ends, before relaxing and in one cell of its face, in Se, In at 1.3 Å", "MoS₂ ends, before relaxing and in one cell of its face, in S, Mo at 1.6 Å"], "other_endings": [], "bonding": "shortest distance across 3.40 Å (S–Se, the film's atom first); contacts within 1.17 times their covalent radii and 0.7 Å of both atoms' shortest: none", "structure": {"cell_A": [[8.044, 0.0, 0.0], [-4.022, 6.966, 0.0], [0.0, 0.0, 61.44]], "symbols": "Se In In Se Se In In Se Se In In Se Se In In Se Se In In Se Se In In Se Se In In Se Se In In Se Se In In Se Se In In Se Se In In Se Se In In Se S Mo S S Mo S S Mo S S Mo S S Mo S S Mo S S Mo S S Mo S S Mo S S Mo S S Mo S S Mo S S Mo S S Mo S S Mo S S Mo S S Mo S S Mo S S Mo S S Mo S S Mo S S Mo S S Mo S S Mo S S Mo S S Mo S S Mo S S Mo S", "substrate_atoms": 48, "positions_from_the_learned_potential_A": [[2.02, 3.49, 6.96], [0.0, 2.33, 8.23], [-0.0, 2.32, 11.02], [4.02, 0.0, 12.29], [-0.0, 2.32, 15.4], [2.01, 1.16, 16.67], [2.01, 1.16, 19.46], [0.0, 2.32, 20.73], [2.01, 1.16, 23.83], [0.0, 0.0, 25.1], [6.02, 3.47, 27.89], [2.01, 1.16, 29.16], [4.03, 0.01, 6.96], [-2.01, 5.81, 8.23], [-2.01, 5.81, 11.02], [2.01, 3.48, 12.29], [-2.01, 5.81, 15.4], [0.0, 4.64, 16.67], [0.0, 4.64, 19.46], [-2.01, 5.81, 20.73], [-0.0, 4.64, 23.83], [6.03, 3.48, 25.1], [-4.02, 6.96, 27.9], [-0.01, 4.64, 29.13], [-2.01, 3.49, 6.96], [4.03, 2.33, 8.23], [4.02, 2.32, 11.02], [8.04, 0.0, 12.29], [4.02, 2.32, 15.4], [6.03, 1.16, 16.67], [6.03, 1.16, 19.46], [4.02, 2.32, 20.73], [6.03, 1.16, 23.83], [4.02, 0.0, 25.1], [2.02, 3.48, 27.89], [6.03, 1.16, 29.16], [0.0, 0.01, 6.96], [2.02, 5.81, 8.23], [2.01, 5.81, 11.02], [6.03, 3.48, 12.29], [2.01, 5.81, 15.4], [4.02, 4.64, 16.67], [4.02, 4.64, 19.46], [2.01, 5.81, 20.73], [4.02, 4.64, 23.83], [2.01, 3.48, 25.1], [4.02, 0.0, 27.89], [4.02, 4.64, 29.16], [4.64, 0.74, 54.48], [1.2, 6.04, 52.88], [4.64, 0.74, 51.29], [5.8, 2.07, 48.25], [6.38, 0.41, 46.65], [5.8, 2.07, 45.05], [6.38, 0.41, 41.9], [4.65, 0.75, 40.3], [6.38, 0.41, 38.7], [4.64, 0.75, 35.66], [1.2, 6.05, 34.07], [4.64, 0.74, 32.46], [-2.25, 6.71, 54.48], [-1.68, 5.05, 52.88], [-2.25, 6.71, 51.29], [2.93, 1.08, 48.25], [-0.52, 6.38, 46.65], [2.93, 1.08, 45.05], [-0.52, 6.39, 41.9], [-2.24, 6.72, 40.3], [-0.52, 6.38, 38.7], [-2.25, 6.72, 35.66], [-1.68, 5.05, 34.07], [-2.25, 6.7, 32.46], [0.05, 4.72, 54.48], [0.62, 3.06, 52.88], [0.05, 4.72, 51.29], [1.21, 6.05, 48.25], [1.78, 4.39, 46.65], [1.21, 6.05, 45.05], [1.78, 4.39, 41.9], [0.06, 4.73, 40.3], [1.78, 4.39, 38.7], [0.05, 4.72, 35.67], [0.63, 3.06, 34.07], [0.05, 4.72, 32.48], [2.92, 5.71, 54.48], [3.5, 4.05, 52.88], [2.92, 5.71, 51.29], [0.06, 0.08, 48.25], [4.65, 5.39, 46.65], [0.06, 0.08, 45.05], [4.65, 5.39, 41.9], [2.93, 5.72, 40.3], [4.65, 5.39, 38.7], [2.93, 5.72, 35.66], [3.5, 4.06, 34.06], [2.92, 5.72, 32.46], [5.22, 3.72, 54.48], [5.79, 2.06, 52.88], [5.22, 3.72, 51.29], [-1.67, 5.06, 48.25], [-1.09, 3.4, 46.65], [-1.67, 5.06, 45.05], [-1.09, 3.4, 41.9], [5.23, 3.73, 40.3], [-1.09, 3.4, 38.7], [5.22, 3.72, 35.66], [5.8, 2.06, 34.06], [5.23, 3.72, 32.46], [-0.53, 1.73, 54.48], [0.05, 0.07, 52.88], [-0.53, 1.73, 51.29], [0.63, 3.07, 48.25], [1.21, 1.41, 46.65], [0.63, 3.07, 45.05], [1.21, 1.41, 41.9], [-0.52, 1.74, 40.3], [1.21, 1.41, 38.7], [-0.52, 1.73, 35.66], [0.05, 0.08, 34.06], [-0.52, 1.74, 32.46], [2.35, 2.73, 54.48], [2.92, 1.07, 52.88], [2.34, 2.73, 51.29], [3.5, 4.06, 48.25], [4.08, 2.4, 46.65], [3.5, 4.06, 45.05], [4.08, 2.4, 41.9], [2.36, 2.74, 40.3], [4.08, 2.4, 38.7], [2.35, 2.73, 35.66], [2.92, 1.07, 34.06], [2.35, 2.74, 32.46]], "relaxed_positions_A": [[2.02, 3.49, 6.96], [0.0, 2.33, 8.23], [0.0, 2.32, 11.02], [4.02, 0.0, 12.29], [0.0, 2.32, 15.4], [2.01, 1.16, 16.67], [2.01, 1.16, 19.46], [0.0, 2.32, 20.73], [2.01, 1.16, 23.83], [-0.0, 0.0, 25.1], [6.02, 3.47, 27.87], [2.02, 1.16, 29.15], [4.03, 0.01, 6.96], [-2.01, 5.81, 8.23], [-2.01, 5.81, 11.02], [2.01, 3.48, 12.29], [-2.01, 5.81, 15.4], [0.0, 4.64, 16.67], [0.0, 4.64, 19.46], [-2.01, 5.81, 20.73], [0.0, 4.64, 23.83], [6.03, 3.48, 25.09], [-4.02, 6.97, 27.88], [-0.0, 4.64, 29.1], [-2.01, 3.49, 6.96], [4.03, 2.33, 8.23], [4.02, 2.32, 11.02], [8.04, 0.0, 12.29], [4.02, 2.32, 15.4], [6.03, 1.16, 16.67], [6.03, 1.16, 19.46], [4.02, 2.32, 20.73], [6.03, 1.16, 23.83], [4.02, 0.0, 25.09], [2.02, 3.48, 27.87], [6.03, 1.16, 29.15], [0.0, 0.01, 6.96], [2.02, 5.81, 8.23], [2.01, 5.81, 11.02], [6.03, 3.48, 12.29], [2.01, 5.81, 15.4], [4.02, 4.64, 16.67], [4.02, 4.64, 19.46], [2.01, 5.81, 20.73], [4.02, 4.64, 23.83], [2.01, 3.48, 25.09], [4.02, 0.01, 27.87], [4.02, 4.64, 29.15], [4.64, 0.74, 54.64], [1.19, 6.05, 53.04], [4.64, 0.74, 51.44], [5.8, 2.08, 48.4], [6.37, 0.42, 46.8], [5.8, 2.07, 45.2], [6.37, 0.42, 42.05], [4.65, 0.75, 40.45], [6.37, 0.42, 38.86], [4.65, 0.74, 35.68], [1.2, 6.05, 34.09], [4.64, 0.74, 32.48], [-2.26, 6.71, 54.64], [-1.68, 5.05, 53.04], [-2.26, 6.71, 51.44], [2.93, 1.08, 48.4], [-0.52, 6.39, 46.8], [2.92, 1.08, 45.2], [-0.52, 6.39, 42.05], [-2.25, 6.72, 40.45], [-0.52, 6.39, 38.86], [-2.25, 6.71, 35.68], [-1.67, 5.05, 34.09], [-2.25, 6.7, 32.48], [0.04, 4.72, 54.64], [0.62, 3.06, 53.04], [0.04, 4.72, 51.44], [1.2, 6.06, 48.4], [1.78, 4.4, 46.8], [1.2, 6.06, 45.2], [1.78, 4.4, 42.05], [0.05, 4.73, 40.45], [1.78, 4.4, 38.86], [0.05, 4.72, 35.69], [0.63, 3.06, 34.09], [0.05, 4.72, 32.5], [2.92, 5.72, 54.64], [3.49, 4.06, 53.04], [2.91, 5.72, 51.44], [0.05, 0.09, 48.4], [4.65, 5.39, 46.8], [0.05, 0.08, 45.2], [4.65, 5.39, 42.05], [2.93, 5.72, 40.45], [4.65, 5.39, 38.86], [2.93, 5.72, 35.68], [3.5, 4.06, 34.08], [2.92, 5.72, 32.48], [5.21, 3.73, 54.64], [5.79, 2.07, 53.04], [5.21, 3.73, 51.44], [-1.67, 5.06, 48.4], [-1.1, 3.4, 46.8], [-1.67, 5.06, 45.2], [-1.1, 3.4, 42.05], [5.22, 3.73, 40.45], [-1.1, 3.4, 38.86], [5.22, 3.72, 35.68], [5.8, 2.07, 34.08], [5.23, 3.72, 32.48], [-0.53, 1.74, 54.64], [0.04, 0.08, 53.04], [-0.53, 1.74, 51.44], [0.63, 3.07, 48.4], [1.2, 1.41, 46.8], [0.63, 3.07, 45.2], [1.2, 1.41, 42.05], [-0.52, 1.74, 40.45], [1.2, 1.41, 38.86], [-0.52, 1.73, 35.68], [0.05, 0.08, 34.08], [-0.52, 1.74, 32.48], [2.34, 2.73, 54.64], [2.92, 1.07, 53.04], [2.34, 2.73, 51.44], [3.5, 4.07, 48.4], [4.07, 2.41, 46.8], [3.5, 4.07, 45.2], [4.07, 2.41, 42.05], [2.35, 2.74, 40.45], [4.07, 2.41, 38.86], [2.35, 2.73, 35.68], [2.92, 1.07, 34.08], [2.35, 2.74, 32.48]], "largest_force_eV_per_A": 0.034}, "notes_on_the_results": {"warnings": ["In the slab of MoS₂, the elements' potentials have shifted from the bulk's by amounts that differ by 0.28 eV, and their mean places its edges."]}, "run_times": ["structure search with the learned potential PET-MAD and D3 (132 atoms): 276 s on 16 vCPUs (Intel Xeon).", "r²SCAN+rVV10 potentials and edges of a bulk crystal in our DFT code, 2 runs (3 to 4 atoms): 8 to 9 s each on 16 vCPUs (AMD EPYC, Intel Xeon).", "HSE06 band edges of a bulk crystal in our DFT code, 2 runs (3 to 4 atoms): 13 to 17 s each on 16 vCPUs (AMD EPYC).", "r²SCAN+rVV10 relaxation of a slab in our DFT code, 3 runs (48 to 132 atoms): 23 to 103 s each on 16 vCPUs (AMD EPYC, Intel Xeon).", "r²SCAN+rVV10 single point of a slab in our DFT code, 3 runs (48 to 132 atoms): 64 to 206 s each on 16 vCPUs (AMD EPYC)."]}